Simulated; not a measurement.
{"series": "Adsorption of single atoms on bare monoclinic ZrO₂(-111)", "what_changes": "the element", "about": "These values are gathered from the members' own records, and the series may have further members that aren't given here. A pair of members is compared in the methods that have both. The methods disagree on it if two put it in opposite orders, each by more than any stated margin, and it's otherwise too close to tell if one is within that margin. Signs are counted likewise. A percentage is null where the mean size is within the margin. Agreement between methods doesn't show that they're right.", "quantities": [{"quantity": "adsorption energy, in eV", "methods_and_checks": ["Plane-wave PAW DFT, with one adsorbate in a periodic slab's cell. A learned potential proposed the poses, r²SCAN+rVV10 relaxed the best, and the other functionals took its lowest structure, which they relaxed again on metals and left as it was elsewhere, so another form may be lower in them. Each value is for the lowest structure found in which the adsorbate stays whole, counted from the clean slab and the free adsorbate, and is negative for binding. A member that reacted in every start, or in effect in its lowest structure, is missing. Reactions weren't searched for and no barrier was calculated, so a member with no remark on a lower product may be only metastable too. Members can also differ in their cell, as each one's coverage shows, and unlike surfaces in their slab's thickness and in how fully they're ended."], "members": [{"member": "H", "note": "0.8 per nm²; H bonded to the surface's O at 0.96 Å; this state may have a partly filled band, so its energy may depend more than usual on the coverage; its class is unchecked against measurements; its own record has a doubt", "r²SCAN+rVV10": -1.33, "rev-vdW-DF2": -1.54, "RPBE-D3": -1.36, "HSE06-D3": -1.1}, {"member": "N", "note": "0.8 per nm²; N bonded to the surface's Zr at 2.10 Å, with 1 Zr–O bond of the slab opened; its class is unchecked against measurements", "r²SCAN+rVV10": -2.07, "rev-vdW-DF2": -2.45, "RPBE-D3": -2.25, "HSE06-D3": -2.17, "ωB97M-V": -1.9}, {"member": "O", "note": "0.8 per nm²; O bonded to the surface's Zr at 2.21 Å; its class is unchecked against measurements", "r²SCAN+rVV10": -2.77, "rev-vdW-DF2": -3.03, "RPBE-D3": -2.57, "HSE06-D3": -2.59, "ωB97M-V": -2.64}, {"member": "F", "note": "0.8 per nm²; F bonded to the surface's Zr at 2.06 Å; its class is unchecked against measurements", "r²SCAN+rVV10": -3.14, "rev-vdW-DF2": -3.12, "RPBE-D3": -2.74, "HSE06-D3": -2.78, "ωB97M-V": -2.97}, {"member": "S", "note": "0.8 per nm²; S bonded to the surface's Zr at 2.63 Å; its class is unchecked against measurements", "r²SCAN+rVV10": -2.73, "rev-vdW-DF2": -2.73, "RPBE-D3": -2.41, "HSE06-D3": -2.87, "ωB97M-V": -2.67}, {"member": "Cl", "note": "0.8 per nm²; Cl bonded to the surface's Zr at 2.57 Å; its class is unchecked against measurements", "r²SCAN+rVV10": -1.69, "rev-vdW-DF2": -1.46, "RPBE-D3": -1.24, "HSE06-D3": -1.55, "ωB97M-V": -1.48}, {"member": "Br", "note": "0.8 per nm²; Br bonded to the surface's Zr at 2.87 Å; its class is unchecked against measurements", "r²SCAN+rVV10": -1.31, "rev-vdW-DF2": -1.22, "RPBE-D3": -0.99, "HSE06-D3": -1.25, "ωB97M-V": -0.92}], "agreement": {"margin": 0.05, "all methods": {"on_each_member's_sign": {"agree": 7, "disagree": 0}, "on_each_pair's_order": {"agree": 17, "disagree": 4}}, "rev-vdW-DF2 against r²SCAN+rVV10": {"on_each_member's_sign": {"agree": 7, "disagree": 0}, "on_each_pair's_order": {"agree": 18, "disagree": 1, "too_close_to_tell": 2}, "mean_difference": -0.0729, "mean_absolute_difference_as_percent_of_the_mean_size": 7.9, "mean_absolute_difference_in_changes_between_members_as_percent_of_their_mean_size": 29.3}, "RPBE-D3 against r²SCAN+rVV10": {"on_each_member's_sign": {"agree": 7, "disagree": 0}, "on_each_pair's_order": {"agree": 18, "disagree": 1, "too_close_to_tell": 2}, "mean_difference": 0.211, "mean_absolute_difference_as_percent_of_the_mean_size": 12.6, "mean_absolute_difference_in_changes_between_members_as_percent_of_their_mean_size": 30.5}, "HSE06-D3 against r²SCAN+rVV10": {"on_each_member's_sign": {"agree": 7, "disagree": 0}, "on_each_pair's_order": {"agree": 18, "disagree": 1, "too_close_to_tell": 2}, "mean_difference": 0.104, "mean_absolute_difference_as_percent_of_the_mean_size": 8.0, "mean_absolute_difference_in_changes_between_members_as_percent_of_their_mean_size": 24.2}, "ωB97M-V against r²SCAN+rVV10": {"on_each_member's_sign": {"agree": 6, "disagree": 0}, "on_each_pair's_order": {"agree": 14, "disagree": 0, "too_close_to_tell": 1}, "mean_difference": 0.188, "mean_absolute_difference_as_percent_of_the_mean_size": 8.2, "mean_absolute_difference_in_changes_between_members_as_percent_of_their_mean_size": 14.5}}}]}